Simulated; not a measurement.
{"series": "Single impacts of Ar at 35 eV on Cu(111), along the normal, aimed at point 1 of an evenly scattered sequence", "what_changes": "the surface's ending or coverage, and with it the atoms at the aim", "about": "These values are gathered from the members' own records, and the series may have further members that aren't given here. A pair of members is compared in the methods that have both. The methods disagree on it if two put it in opposite orders, each by more than any stated margin, and it's otherwise too close to tell if one is within that margin. Signs are counted likewise. A percentage is null where the mean size is within the margin. Agreement between methods doesn't show that they're right.", "quantities": [{"quantity": "the share of its energy that the projectile takes away, in %", "methods_and_checks": [{"for": ["bare Cu(111)"], "about": "Each value is from one trajectory of a neutral atom into a slab at rest, by Born–Oppenheimer dynamics in VASP in the functional that is named. In r²SCAN this method passed our check against measured scattering and trapping of noble gases on Pt and W, which doesn't test damage or sputtering. The periodic cells are small, which can change what leaves and the damage. Such cells were tested against much larger ones with Ar, on a learned potential. Where either cell lost an atom off its top, both lost as many in about 70%. The counts of broken bonds differed by 28% of their mean. Bonds are judged by distance."}, {"for": ["bare Cu(111), after adding 9.1 Cl per nm²"], "about": "Each value is from one trajectory of a neutral atom into a slab at rest, by Born–Oppenheimer dynamics in VASP in the functional that is named. It hasn't been checked against measurements. The periodic cells are small, which can change what leaves and the damage. Such cells were tested against much larger ones with Ar, on a learned potential. Where either cell lost an atom off its top, both lost as many in about 70%. The counts of broken bonds differed by 28% of their mean. Bonds are judged by distance."}], "members": [{"member": "bare Cu(111)", "note": "In r²SCAN: The Ar is reflected, and keeps 5.84 eV (16.7% of its energy). Nothing else leaves within 537 fs. No bond is left broken or new.", "r²SCAN": 16.7}, {"member": "bare Cu(111), after adding 9.1 Cl per nm²", "note": "In r²SCAN: The Ar is reflected, and keeps 4.39 eV (12.6% of its energy). Nothing else leaves within 235 fs. Its own record lists a doubt.", "r²SCAN": 12.6}]}, {"quantity": "the projectile's greatest depth beneath the top layer of Cu atoms, in Å", "methods_and_checks": [{"for": ["bare Cu(111)"], "about": "Each value is from one trajectory of a neutral atom into a slab at rest, by Born–Oppenheimer dynamics in VASP in the functional that is named. In r²SCAN this method passed our check against measured scattering and trapping of noble gases on Pt and W, which doesn't test damage or sputtering. That layer's height is the one above which the slab at rest has about one such atom per 30 Å²."}, {"for": ["bare Cu(111), after adding 9.1 Cl per nm²"], "about": "Each value is from one trajectory of a neutral atom into a slab at rest, by Born–Oppenheimer dynamics in VASP in the functional that is named. It hasn't been checked against measurements. That layer's height is the one above which the slab at rest has about one such atom per 30 Å²."}], "members": [{"member": "bare Cu(111)", "note": "Its highest Cu, which is bonded to 9 Cu, lies 0.0 Å above that layer, and its highest atom of any kind 0.0 Å.", "r²SCAN": -0.74}, {"member": "bare Cu(111), after adding 9.1 Cl per nm²", "note": "Its highest Cu, which is bonded to 9 Cu and 3 Cl, lies 0.2 Å above that layer, and its highest atom of any kind 1.8 Å. Its own record lists a doubt.", "r²SCAN": -1.09}]}, {"quantity": "the greatest kinetic energy of any of the slab's atoms, in eV", "methods_and_checks": [{"for": ["bare Cu(111)"], "about": "Each value is from one trajectory of a neutral atom into a slab at rest, by Born–Oppenheimer dynamics in VASP in the functional that is named. In r²SCAN this method passed our check against measured scattering and trapping of noble gases on Pt and W, which doesn't test damage or sputtering."}, {"for": ["bare Cu(111), after adding 9.1 Cl per nm²"], "about": "Each value is from one trajectory of a neutral atom into a slab at rest, by Born–Oppenheimer dynamics in VASP in the functional that is named. It hasn't been checked against measurements."}], "members": [{"member": "bare Cu(111)", "r²SCAN": 17.77}, {"member": "bare Cu(111), after adding 9.1 Cl per nm²", "note": "Its own record lists a doubt.", "r²SCAN": 12.8}]}, {"quantity": "the potential energy at the step with the greatest force on the projectile, in eV", "methods_and_checks": ["Single points in VASP on structures from one r²SCAN trajectory for each member, counted from the slab at rest and the projectile far away. All the methods share those structures, and what an impact leaves is partly chance, so their agreement doesn't make a jump between members a trend. No such energy has been checked against a measurement."], "members": [{"member": "bare Cu(111)", "r²SCAN": 18.34, "r²SCAN+rVV10": 18.12, "PBEsol": 17.58, "RPBE": 19.47}, {"member": "bare Cu(111), after adding 9.1 Cl per nm²", "note": "Its own record lists a doubt.", "r²SCAN": 13.01, "r²SCAN+rVV10": 12.83, "PBEsol": 12.19, "RPBE": 13.39}], "agreement": {"margin": 0.2, "all methods": {"on_each_member's_sign": {"agree": 2, "disagree": 0}, "on_each_pair's_order": {"agree": 1, "disagree": 0}}, "r²SCAN+rVV10 against r²SCAN": {"on_each_member's_sign": {"agree": 2, "disagree": 0}, "on_each_pair's_order": {"agree": 1, "disagree": 0}, "mean_difference": -0.2, "mean_absolute_difference_as_percent_of_the_mean_size": 1.3, "mean_absolute_difference_in_changes_between_members_as_percent_of_their_mean_size": 0.8}, "PBEsol against r²SCAN": {"on_each_member's_sign": {"agree": 2, "disagree": 0}, "on_each_pair's_order": {"agree": 1, "disagree": 0}, "mean_difference": -0.79, "mean_absolute_difference_as_percent_of_the_mean_size": 5.0, "mean_absolute_difference_in_changes_between_members_as_percent_of_their_mean_size": 1.1}, "RPBE against r²SCAN": {"on_each_member's_sign": {"agree": 2, "disagree": 0}, "on_each_pair's_order": {"agree": 1, "disagree": 0}, "mean_difference": 0.755, "mean_absolute_difference_as_percent_of_the_mean_size": 4.8, "mean_absolute_difference_in_changes_between_members_as_percent_of_their_mean_size": 14.1}}}]}